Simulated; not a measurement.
{"reaction": "HfCl4 + Si(OH)(CH3)(OSiH3)2 → Hf(OSi(CH3)(OSiH3)2)Cl3 + HCl", "site": "Si(OH)(CH3)(OSiH3)2 stands for a silanol beside a methyl. The surface is a low-k SiOCH.", "what": "Exchange. It breaks Hf–Cl and H–O, and makes Hf–O and H–Cl.", "about": "In area-selective deposition, unwanted growth often starts at a few sites or flaws of the surface that should stay bare. This is one first reaction at such a site, of a precursor, a fragment of one, an inhibitor, a co-reactant or a by-product. The second reactant is a small molecule that stands for one site of a surface, and its other groups only cap the bonds that would go on into the solid. It's free in the gas, so it lacks the solid's stiffness, crowding and neighbouring sites, and a cap that bends round and binds can set a value or a trend. Each molecule is taken as a monomer, though some dimerise, as many of Al's do. The entropies and rates are those of two free molecules, so they don't give a chance of sticking to a surface. The reaction was listed by rule, so the same pair may react faster in another way, and its molecules may never have been made. A complex may be held by a cap, and needn't be the lowest. Formulas show which atoms were joined at the start, and no multiple bonds.", "method": {"program": "PySCF 2.15.1, in Gaussian basis sets with density fitting. Elements beyond Kr have scalar-relativistic core potentials, and lighter ones no relativity.", "search": "The learned potential OrbMol-v2 searched each molecule's shapes, conformers and spins. It sought the path from random guesses with the bonds half made, and by drawing the free molecules together, and followed each saddle down on both sides. Isomers of one complex are taken to interconvert freely.", "structures": "The lowest few forms of each molecule and the lowest path's saddles were relaxed in ωB97X-D3(BJ), in def2-TZVP with def2-SVP on C and H. So were that path's intermediates, and the reactants' complex and the deepest one where the potential binds them by over 34 kJ/mol, in one whole spin. That functional also gave the harmonic vibrations (by finite differences), the dipoles, the Mayer bond orders and the Hirshfeld charges, whose free atoms are spherical, spin-restricted Hartree–Fock ones.", "energies": "Single points on those structures in def2-TZVPD, with no counterpoise correction. ωB97M-V is the main method, and each molecule has the spin that is lowest in it. Open shells are unrestricted, and so is a singlet saddle, pair's complex or molecule with a partly filled d shell, where ωB97X-D3(BJ) finds that lower. Those states were tested for stability only in that functional, from which the others start. The d⁰ molecules of Cr, Ru and Os were tested too, unless a doubt says otherwise, but are taken as open shells only where all four functionals prefer that by 8 kJ/mol or more, since exact exchange favours it. Other singlet molecules are restricted and untested. r²SCAN has no exact exchange, and usually puts barriers too low. Spin–orbit coupling is left out, but for the levels of free O, OH and halogen atoms, which are from separate first-order PBE0 runs in our DFT code.", "thermal_terms": "Ideal gases at 1 bar, of rigid rotors with unscaled harmonic vibrations, each in one conformer. The entropy of modes under about 100 cm⁻¹ is damped by Grimme's formula. All the methods share these terms.", "rates": "Transition-state theory from the free reactants over each saddle, with Eckart's tunnelling. That is in series with their meeting, as hard spheres 5 Å across, and with the products' parting, by detailed balance with such a meeting (or for a single product, with its falling apart at kT/h). They're forward rates, in the limit of high pressure, with any complex in a steady state. An error of 10 kJ/mol changes one eightfold at 300 °C. The shared entropies' error can be tenfold too, and isn't in the spread."}, "known_errors": ["Against measurements on small molecules, ωB97M-V missed three of our five marks. Its reaction enthalpies are off by 7 kJ/mol on average (8%) in 27 cases with no transition metal, which passed, and by 20 (24%) in 14 with one, which missed. Its 16 rates of abstraction are off threefold on average, which passed. Its 12 other rates are off twentyfold, and their changes between like cases by 106%, which missed. The worst are its only two of transition metals: Ti(NMe2)4 with NH3 is ten million times too slow, for no known reason, and Fe(CO)4 with H2, which changes spin, 20,000 times too fast. Its 20 activation energies are off by 7 kJ/mol (42%), which missed. In that order CCSD(T), which lacks that Ti case, is off by 6%, 16%, elevenfold, eightfold and 21%. Four more cases have no calculated rate. Nearly all the rates are of silanes and germanes, and none is of Mo, W, Ru, Rh or Ir, nor of an exchange between centres, a silylation, an addition to an oxo or a transfer of O.", "In 47 random cases with a rate, most of them small, a separate search from other random starts gave one over ten times higher in 1 (2%), by 300,000 times, and over ten times lower in 2.", "DFT refines only the potential's lowest saddle for a stage, unless that fails. ", "No site's model was checked against a measurement on a surface. So a small difference between two sites may be chance."], "molecules": {"HfCl4": {"spin": "singlet", "reacting_bonds": ["Hf–Cl 2.31 Å, order 1.17"], "charges_e": ["Hf +0.66"], "dipole_D": 0.0, "symmetry_number": 12}, "Si(OH)(CH3)(OSiH3)2": {"spin": "singlet", "reacting_bonds": ["H–O 0.96 Å, order 0.93"], "dipole_D": 0.54, "symmetry_number": 1}, "Hf(OSi(CH3)(OSiH3)2)Cl3": {"spin": "singlet", "reacting_bonds": ["Hf–O 1.91 Å, order 1.11"], "charges_e": ["Hf +0.69"], "dipole_D": 2.62, "symmetry_number": 1}, "HCl": {"spin": "singlet", "reacting_bonds": ["H–Cl 1.28 Å, order 0.99"], "dipole_D": 1.26, "symmetry_number": 1}}, "reaction_enthalpy_at_298_K_kJ_mol": {"ωB97M-V": -19.6, "PW6B95-D3(BJ)": -22.6, "PBE0-D3(BJ)": -14.3, "r²SCAN-D4": -12.7, "range": "9.9 kJ/mol, 57% of their mean size", "signs": "agree"}, "of_which_zero_point_kJ_mol": -7.1, "reaction_entropy_at_298_K_J_mol_K": -46.3, "ωB97M-V_reaction_free_energy_at_1_bar_kJ_mol": {"100 °C": -1.9, "200 °C": 3.3, "300 °C": 8.4, "400 °C": 13.5}, "paths": [{"whole_spin": "singlet", "tries": 224, "path": "The lowest found. A lower one may exist.", "stages": [{"saddle_between": "the reactants' complex and the products' complex, by descents on the potential, whose saddle is like this one", "imaginary_mode_cm-1": "442i", "enthalpy_over_the_free_reactants_at_298_K_kJ_mol": {"ωB97M-V": -33.3, "PW6B95-D3(BJ)": -33.2, "PBE0-D3(BJ)": -30.5, "r²SCAN-D4": -30.8, "range": "2.8 kJ/mol, 9% of their mean size", "signs": "agree"}, "of_which_zero_point_kJ_mol": -4.9, "entropy_at_298_K_J_mol_K": -211.6, "parting": ["Hf–Cl 2.77 Å, order 0.40", "H–O 1.45 Å, order 0.20"], "forming": ["Hf–O 2.10 Å, order 0.68", "H–Cl 1.41 Å, order 0.69"], "other_bonds_between_the_two": ["Hf–O 2.31 Å, order 0.31"], "charge_on_the_first_reactants_atoms_e": -0.04, "structure_Å": "Hf 0.00 0.00 0.00; Cl 2.20 -0.05 0.80; Cl -2.75 0.22 -0.23; Cl -0.14 -1.99 -1.27; Cl 0.17 1.71 -1.58; C 0.29 0.10 4.14; H 1.29 0.26 3.72; H 0.02 0.97 4.75; H 0.31 -0.78 4.80; Si -0.93 -0.12 2.79; O -0.89 1.01 1.61; H -2.10 0.88 0.84; O -2.42 -0.38 3.37; Si -3.83 -1.17 3.06; H -4.78 -0.25 2.39; H -3.55 -2.34 2.19; H -4.39 -1.63 4.35; O -0.52 -1.40 1.76; Si -0.33 -3.06 1.93; H -1.36 -3.75 1.12; H 1.04 -3.41 1.52; H -0.54 -3.33 3.37"}], "lowest_complexes_found": [{"what": "the reactants' complex", "enthalpy_over_the_free_reactants_at_298_K_kJ_mol": {"ωB97M-V": -95.7, "PW6B95-D3(BJ)": -94.7, "PBE0-D3(BJ)": -83.7, "r²SCAN-D4": -78.9, "range": "16.8 kJ/mol, 19% of their mean size", "signs": "agree"}, "entropy_at_298_K_J_mol_K": -205.6, "parting": ["Hf–Cl 2.43 Å, order 0.93", "H–O 0.97 Å, order 0.89"], "forming": ["Hf–O 2.34 Å, order 0.34", "H–Cl 2.63 Å, order 0.00"], "other_bonds_between_the_two": ["Hf–O 2.33 Å, order 0.27"], "charge_on_the_first_reactants_atoms_e": -0.29}]}], "rates": {"°C": [100, 200, 300, 400], "log10_rate_constant_cm3_per_molecule_and_s": {"ωB97M-V": [-12.8, -13.6, -14.1, -14.4], "PW6B95-D3(BJ)": [-12.8, -13.6, -14.1, -14.4], "PBE0-D3(BJ)": [-13.2, -13.9, -14.3, -14.6], "r²SCAN-D4": [-13.2, -13.9, -14.3, -14.6], "range": [0.4, 0.3, 0.2, 0.2]}, "ωB97M-V_log10_chance_per_collision": [-3.1, -4.0, -4.5, -4.9], "ωB97M-V_limited_at_300_°C_by": "a saddle", "ωB97M-V_tunnelling_factor_at_the_highest_saddle": [1.0, 1.0, 1.0, 1.0]}, "doubts": ["Some of these results are doubtful; see the notes after them."], "notes_on_the_results": {"doubts": ["The highest saddle is also held by another of the model's groups (Hf–O 2.31 Å, order 0.31). Unless that is a neighbouring group of the site itself, a surface may not offer it, so the saddle may lie too low.", "Its highest saddle lies below the free reactants in electronic energy, where transition-state theory overstates the rate. No barrier was sought on the way into the complex before it."]}, "run_times": ["search over shapes, conformers and spins, with the learned potential OrbMol-v2, 4 runs (2 to 20 atoms): 10 to 109 s each on 4 vCPUs (AMD EPYC, Intel Xeon).", "ωB97X-D3(BJ) relaxations and vibrations, and single points in four functionals, in PySCF, 2 runs (5 to 17 atoms): 181 to 1,464 s each on 8 vCPUs (AMD EPYC).", "ωB97X-D3(BJ) relaxations and vibrations, and single points in four functionals, in PySCF (20 atoms): 5,148 s on 16 vCPUs (AMD EPYC).", "ωB97X-D3(BJ) relaxations and vibrations, and single points in four functionals, in PySCF (2 atoms): 8 s on 4 vCPUs (AMD EPYC).", "search for a reaction's path, with the learned potential OrbMol-v2, 2 runs (22 atoms): 774 to 781 s each on 16 vCPUs (AMD EPYC).", "ωB97X-D3(BJ) saddle search and vibrations, and single points in four functionals, in PySCF (22 atoms): 2,470 s on 32 vCPUs (AMD EPYC).", "ωB97X-D3(BJ) relaxation of a complex, its vibrations, and single points in four functionals, in PySCF (22 atoms): 3,001 s on 32 vCPUs (AMD EPYC)."]}